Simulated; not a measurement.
{"material": "F-43m BN(110) on Ia-3 Gd₂O₃(110)", "family": "junctions of semiconductors and insulators", "design": {"substrate": "Gd2O3", "film": "BN F-43m", "fit": 1}, "method": "One abrupt interface between two stoichiometric slabs in vacuum, at 0 K, with the film strained to the substrate. Indices are on the axes of each space group's standard setting. Each crystal was relaxed beforehand in r²SCAN+rVV10 in VASP. The learned potential PET-MAD ranked its faces and endings, and with D3 chose the arrangement, and but for magnetic metals and some other magnets set the film's thinning and inner displacements and each slab's far face, which DFT holds as they are. r²SCAN+rVV10 in our DFT code (PAW, 480 eV, dipole correction) relaxed up to 6 Å on each side of the interface, and the same atoms of each slab alone, for up to three pairs of endings. The values are those of the pair with the highest work of separation less the cost of its two cuts, which is the potential's less what the bare slabs gain in DFT. Band edges are those of the unstrained bulk crystals in HSE06, plus any spin–orbit shift from r²SCAN in VASP, lined up by the atoms' potentials in each slab's middle, and followed to the interface along any field there.", "check_against_measurements": {"summary": "The valence offsets were compared with published measurements on 103 pairs, whatever face was measured, and the conduction offsets on 40, many of them derived from measured gaps. They were 0.91 and 0.93 eV off (root mean square). Half of the valence offsets were within 0.38 eV, but 19 missed by over 1 eV, and the worst by 3.9 eV. Sorted afterwards, those with a face that is said to be made neutral by a partly filled plane, or with a warning of a field, did no better than predicting no change, and those with a gap of over 6 eV were about 1.2 eV off. The work and the dipole are unchecked. About a fifth of the library was added after this comparison: most of its magnets, ordered alloys and semimetals, every crystal of over 24 atoms, and those with Pr, Nd or a noble gas.", "properties": {"valence offset": {"bar": "missed, with a mean error in a change of 0.92 eV, against a bar of 0.35 and 1.76 for predicting no change", "least_change_taken_as_resolved": "0.95 eV"}, "conduction offset": {"bar": "missed, with a mean error in a change of 0.70 eV, against a bar of 0.35 and 1.42 for predicting no change", "least_change_taken_as_resolved": "0.95 eV"}}}, "known_limit": "Where our DFT code holds a lanthanide's 4f shell in the core, it uses pslibrary's PAW files with an added f projector. That projector was set by agreement with VASP, so a repeat in VASP isn't wholly independent. Our DFT code often warns that a k-mesh, which is shifted off Γ, lacks the crystal's symmetry. For 107 bulk crystals with that warning, the HSE06 gaps were within 0.1 eV of VASP's. Its effect on the slabs is untested.", "warnings": ["The 4f electrons of Gd are held in the core, as for a trivalent atom, by pslibrary's PAW files with an added f projector that was set by agreement with VASP.", "Only those faces of Gd₂O₃ that have small cells were tried, so it may have one of lower energy.", "Nothing tests how far the two crystals would react in time, or whether this interface could be grown. Other faces, endings or oxygen contents can give very different values."], "caution": "Some of these results are doubtful; see the notes after them.", "substrate": {"formula": "Gd2O3", "space_group": "Ia-3", "lattice_lengths_A": [10.717, 10.717, 10.717], "face": "(110)", "cells_in_the_ending": 1, "outer_planes_before_relaxing": "GdO₃, Gd₃O₂ at 0.4 Å, O at 0.6 Å, Gd₃O₃ at 2.1 Å", "on_the_relaxed_bare_face": "each element's outermost atom lies at a depth of 0.0 Å for O and 0.2 Å for Gd", "hse06_gap_eV": 5.39, "r2scan_rvv10_gap_without_spin_orbit_coupling_eV": 4.34, "spin_orbit_coupling_included": true, "bare_ionisation_energy_eV": 5.9, "bare_electron_affinity_eV": 0.5}, "film": {"formula": "BN", "space_group": "F-43m", "lattice_lengths_A": [3.611, 3.611, 3.611], "face": "(110)", "cells_in_the_ending": 1, "outer_planes_before_relaxing": "BN, BN at 1.3 Å, BN at 2.6 Å", "on_the_relaxed_bare_face": "each element's outermost atom lies at a depth of 0.0 Å for N and 0.2 Å for B", "note": "The lattice lengths are the unstrained crystal's, and the bare levels the strained film's.", "hse06_gap_eV": 5.79, "r2scan_rvv10_gap_without_spin_orbit_coupling_eV": 4.96, "spin_orbit_coupling_included": false, "bare_ionisation_energy_eV": 8.17, "bare_electron_affinity_eV": 2.38}, "fit": "8 cells of BN(110) on 1 of Gd₂O₃(110), with [1-1-2] along [1-1-1], in 81.2 Å² and 276 atoms; the film is strained by +4.9% and +4.9% in the plane and −0.9% along its normal", "values": {"valence_offset_eV": 0.9, "conduction_offset_eV": 1.3, "work_of_separation_J_per_m2": 1.89, "shortest_distance_across_A": 1.46, "interface_dipole_eV": 3.17, "alignment": "staggered (type II), with the lower conduction edge in Gd₂O₃ and the higher valence edge in BN"}, "standard_errors": {}, "definitions": {"valence_offset_eV": "The film's valence edge less the substrate's.", "conduction_offset_eV": "The film's conduction edge less the substrate's.", "work_of_separation_J_per_m2": "The energy to part the interface into two relaxed slabs, with the film still strained.", "shortest_distance_across_A": "The shortest distance between an atom of the substrate and one of the film.", "interface_dipole_eV": "How far joining raises the film's levels against the substrate's, from where a common vacuum level puts them."}, "search": ["the learned potential PET-MAD, with D3's dispersion, relaxed 32 placings of 2 pairs of endings, and has a work of separation of 1.96 J/m² for this one", "Gd₂O₃ ends, before relaxing and in one cell of its face, in GdO₃, Gd₃O₂ at 0.4 Å, O at 0.6 Å, Gd₃O₃ at 2.1 Å", "BN ends, before relaxing and in one cell of its face, in BN, BN at 1.3 Å, BN at 2.6 Å", "the potential has no spin, and was given Y in place of Gd"], "other_endings": ["in the same DFT with Gd₂O₃ ending in Gd₃O₃, GdO₃ at 0.4 Å, GdO₃ at 1.9 Å, Gd₃O₂ at 2.2 Å, which ranks 0.08 J/m² behind: valence offset +0.86 eV, conduction offset +1.26 eV, dipole +3.34 eV and work of separation 1.81 J/m², with a bare ionisation energy of 5.69 eV for Gd₂O₃ and B–O nearest across (its joined cell's furthest atom, of O, moved 0.50 Å)"], "bonding": "shortest distance across 1.46 Å (B–O, the film's atom first); contacts within 1.17 times their covalent radii and 0.7 Å of both atoms' shortest: B–O 3.7 per nm² at 1.46–1.51 Å, N–Gd 4.9 per nm² at 2.28–2.32 Å, B–Gd 3.7 per nm² at 2.90–3.00 Å", "structure": {"cell_A": [[9.281, 0.0, 0.0], [-3.094, 8.75, 0.0], [0.0, 0.0, 44.8]], "symbols": "Gd O O O Gd Gd O O O Gd O Gd O O Gd Gd O O Gd O Gd O O O Gd Gd O O O Gd O Gd O O Gd Gd O O Gd O Gd O O O Gd Gd O O O Gd O Gd O O Gd Gd O O Gd O Gd O O O Gd Gd O O O Gd O Gd O O Gd Gd O O Gd O Gd O O O Gd Gd O O O Gd O Gd O O Gd Gd O O Gd O B N B N B N B N B N B N B N B N B N B N B N B N B N B N B N B N B N B N B N B N B N B N B N B N B N B N B N B N B N B N B N B N B N B N B N B N B N B N B N B N B N B N B N B N B N B N B N B N B N B N B N B N B N B N B N B N B N B N B N B N B N B N B N B N B N B N B N B N B N B N B N B N B N B N B N B N B N B N B N B N B N B N B N B N B N B N B N B N", "substrate_atoms": 100, "positions_from_the_learned_potential_A": [[1.77, 5.19, 6.77], [5.5, 8.12, 6.73], [5.23, 0.87, 6.7], [3.97, 5.2, 6.81], [4.45, 2.97, 6.96], [-1.78, 7.34, 6.97], [6.57, 3.3, 7.1], [2.1, 3.13, 7.04], [-0.42, 5.6, 6.93], [7.39, 1.2, 7.12], [-0.76, 8.65, 8.29], [4.45, 6.7, 8.31], [2.08, 6.52, 8.44], [-0.49, 2.3, 8.59], [-1.51, 4.33, 8.55], [1.52, 8.74, 8.62], [6.69, 6.4, 8.72], [4.06, 2.18, 8.96], [1.71, 2.02, 8.9], [6.86, 0.11, 8.96], [-1.33, 7.49, 10.32], [6.68, 3.29, 10.36], [4.11, 5.67, 10.34], [-0.48, 5.33, 10.45], [1.74, 5.74, 10.53], [7.92, 1.39, 10.52], [2.07, 3.52, 10.6], [0.83, 7.92, 10.68], [0.86, 0.79, 10.7], [4.46, 3.44, 10.75], [3.95, 8.74, 12.04], [7.54, 4.51, 12.13], [-2.35, 6.8, 12.14], [3.83, 1.87, 12.27], [4.64, 6.56, 12.36], [1.55, 2.19, 12.36], [-0.74, 2.5, 12.46], [2.35, 6.32, 12.59], [1.74, 8.61, 12.6], [5.33, 4.38, 12.68], [7.93, 0.96, 14.02], [2.24, 3.55, 14.09], [-0.86, 5.19, 14.1], [1.01, 0.88, 14.19], [-1.74, 7.38, 14.26], [4.45, 3.01, 14.26], [0.49, 7.81, 14.33], [5.18, 7.49, 14.41], [5.7, 1.11, 14.42], [1.35, 5.61, 14.5], [5.45, 4.3, 15.83], [1.35, 2.32, 15.91], [8.27, 2.14, 15.93], [2.6, 6.7, 16.06], [4.64, 0.0, 16.15], [-1.55, 4.38, 16.15], [3.58, 2.05, 16.25], [-2.08, 6.61, 16.38], [4.83, 6.43, 16.39], [0.74, 4.45, 16.47], [4.83, 3.14, 17.81], [0.49, 7.64, 17.88], [1.01, 1.26, 17.89], [5.7, 0.94, 17.98], [7.93, 1.37, 18.05], [1.74, 5.74, 18.05], [5.18, 7.87, 18.12], [7.04, 3.56, 18.2], [3.95, 5.2, 18.21], [-1.74, 7.79, 18.28], [0.86, 4.36, 19.57], [4.43, 0.14, 19.66], [3.83, 2.41, 19.69], [6.92, 6.24, 19.83], [1.56, 2.18, 19.85], [4.65, 6.55, 19.88], [2.38, 6.89, 19.99], [8.54, 1.95, 20.16], [-1.33, 4.24, 20.09], [-0.89, 8.74, 20.19], [1.79, 5.33, 21.53], [5.34, 7.93, 21.7], [5.33, 0.87, 21.65], [4.17, 5.2, 21.66], [4.43, 3.0, 21.82], [-1.72, 7.38, 21.79], [6.63, 3.46, 21.83], [2.14, 3.12, 21.86], [-0.47, 5.5, 21.92], [7.53, 1.24, 22.06], [-0.66, 8.75, 23.03], [4.47, 6.7, 23.34], [2.26, 6.61, 23.2], [-0.47, 2.46, 23.32], [-1.49, 4.33, 23.44], [1.49, 8.56, 23.46], [6.75, 6.47, 24.03], [3.84, 2.3, 24.05], [1.64, 1.89, 23.57], [6.86, 0.12, 24.08], [5.94, 4.12, 37.91], [5.7, 2.65, 38.1], [6.55, 2.04, 36.96], [8.07, 2.61, 36.95], [-0.41, 2.04, 35.61], [5.78, 2.59, 35.62], [6.55, 2.04, 34.37], [8.1, 2.59, 34.37], [5.77, 4.23, 33.11], [5.78, 2.59, 33.11], [6.55, 2.04, 31.84], [8.1, 2.59, 31.84], [-0.41, 2.04, 30.58], [5.78, 2.59, 30.58], [6.55, 2.04, 29.31], [8.1, 2.59, 29.31], [-0.41, 2.03, 28.08], [5.78, 2.58, 28.05], [6.54, 2.03, 26.73], [8.09, 2.59, 26.76], [-0.26, 1.93, 25.78], [5.76, 2.66, 25.55], [4.39, 8.49, 37.91], [4.15, 7.02, 38.1], [5.0, 6.42, 36.96], [6.52, 6.98, 36.95], [-1.95, 6.41, 35.61], [4.23, 6.96, 35.62], [5.0, 6.42, 34.37], [6.55, 6.96, 34.37], [4.23, 8.61, 33.11], [4.23, 6.96, 33.11], [5.0, 6.42, 31.84], [6.55, 6.96, 31.84], [-1.96, 6.42, 30.58], [4.23, 6.96, 30.58], [5.0, 6.42, 29.31], [6.55, 6.96, 29.31], [-1.97, 6.43, 28.02], [4.23, 6.96, 28.06], [5.0, 6.44, 26.75], [6.51, 6.98, 26.71], [-1.95, 6.38, 25.39], [4.14, 6.94, 25.6], [4.39, 1.93, 37.91], [4.15, 0.46, 38.1], [1.91, 8.61, 36.96], [6.52, 0.42, 36.95], [4.24, 8.6, 35.61], [4.23, 0.4, 35.62], [1.91, 8.61, 34.37], [6.55, 0.4, 34.37], [4.23, 2.04, 33.11], [4.23, 0.4, 33.11], [1.91, 8.61, 31.84], [6.55, 0.4, 31.84], [4.23, 8.61, 30.58], [4.23, 0.4, 30.58], [1.91, 8.61, 29.31], [6.55, 0.4, 29.31], [4.22, 8.61, 28.02], [4.24, 0.4, 28.07], [1.92, 8.63, 26.77], [6.53, 0.42, 26.74], [4.28, 8.63, 25.42], [4.17, 0.4, 25.61], [1.3, 4.12, 37.91], [1.06, 2.65, 38.1], [1.91, 2.04, 36.96], [3.43, 2.61, 36.95], [4.24, 2.04, 35.61], [1.14, 2.59, 35.62], [1.91, 2.04, 34.37], [3.46, 2.59, 34.37], [1.13, 4.23, 33.11], [1.14, 2.59, 33.11], [1.91, 2.04, 31.84], [3.46, 2.59, 31.84], [4.23, 2.04, 30.58], [1.14, 2.59, 30.58], [1.91, 2.04, 29.31], [3.46, 2.59, 29.31], [4.24, 2.05, 28.03], [1.15, 2.58, 28.08], [1.96, 2.05, 26.8], [3.46, 2.61, 26.75], [4.32, 2.03, 25.39], [1.09, 2.67, 25.64], [2.85, 6.3, 37.91], [2.61, 4.83, 38.1], [3.46, 4.23, 36.96], [4.98, 4.8, 36.95], [5.78, 4.23, 35.61], [2.69, 4.77, 35.62], [3.45, 4.23, 34.37], [5.01, 4.78, 34.37], [2.68, 6.42, 33.11], [2.69, 4.78, 33.11], [3.45, 4.23, 31.84], [5.01, 4.78, 31.84], [5.77, 4.23, 30.58], [2.69, 4.78, 30.58], [3.45, 4.23, 29.31], [5.01, 4.78, 29.31], [5.78, 4.22, 28.08], [2.7, 4.77, 28.07], [3.47, 4.2, 26.76], [4.99, 4.78, 26.75], [5.95, 4.07, 25.82], [2.6, 4.81, 25.6], [-0.25, 8.49, 37.91], [-0.49, 7.02, 38.1], [0.36, 6.42, 36.96], [1.88, 6.98, 36.95], [2.69, 6.41, 35.61], [-0.41, 6.96, 35.62], [0.36, 6.42, 34.37], [1.91, 6.96, 34.37], [-0.41, 8.61, 33.11], [-0.41, 6.96, 33.11], [0.36, 6.42, 31.84], [1.91, 6.96, 31.84], [2.68, 6.42, 30.58], [-0.41, 6.96, 30.58], [0.36, 6.42, 29.31], [1.91, 6.96, 29.31], [2.69, 6.41, 28.08], [-0.41, 6.97, 28.05], [0.33, 6.43, 26.73], [1.89, 6.97, 26.75], [2.82, 6.28, 25.8], [-0.46, 7.01, 25.54], [-0.25, 1.93, 37.91], [8.79, 0.46, 38.1], [-2.73, 8.61, 36.96], [1.88, 0.42, 36.95], [-0.41, 8.6, 35.61], [8.88, 0.4, 35.62], [-2.73, 8.61, 34.37], [1.91, 0.4, 34.37], [-0.41, 2.04, 33.11], [8.87, 0.4, 33.11], [-2.73, 8.61, 31.84], [1.91, 0.4, 31.84], [-0.41, 8.61, 30.58], [8.87, 0.4, 30.58], [-2.73, 8.61, 29.31], [1.91, 0.4, 29.31], [-0.4, 8.6, 28.08], [8.87, 0.4, 28.06], [-2.74, 8.6, 26.72], [1.9, 0.41, 26.75], [-0.24, 8.45, 25.79], [8.86, 0.5, 25.56], [-1.79, 6.3, 37.91], [7.25, 4.83, 38.1], [-1.18, 4.23, 36.96], [0.34, 4.8, 36.95], [1.14, 4.23, 35.61], [7.33, 4.77, 35.62], [-1.19, 4.23, 34.37], [0.36, 4.78, 34.37], [-1.96, 6.42, 33.11], [7.33, 4.78, 33.11], [-1.19, 4.23, 31.84], [0.36, 4.78, 31.84], [1.13, 4.23, 30.58], [7.33, 4.78, 30.58], [-1.19, 4.23, 29.31], [0.36, 4.78, 29.31], [1.15, 4.23, 28.09], [7.33, 4.78, 28.07], [-1.19, 4.23, 26.79], [0.34, 4.8, 26.76], [1.32, 4.15, 25.84], [7.28, 4.76, 25.63]], "relaxed_positions_A": [[1.77, 5.19, 6.77], [5.5, 8.12, 6.73], [5.23, 0.87, 6.7], [3.97, 5.2, 6.81], [4.45, 2.97, 6.96], [-1.78, 7.34, 6.97], [6.57, 3.3, 7.1], [2.1, 3.13, 7.04], [-0.42, 5.6, 6.93], [7.39, 1.2, 7.12], [-0.76, 8.65, 8.29], [4.45, 6.7, 8.31], [2.08, 6.52, 8.44], [-0.49, 2.3, 8.59], [-1.51, 4.33, 8.55], [1.52, 8.74, 8.62], [6.69, 6.4, 8.72], [4.06, 2.18, 8.96], [1.71, 2.02, 8.9], [6.86, 0.11, 8.96], [-1.33, 7.49, 10.32], [6.68, 3.29, 10.36], [4.11, 5.67, 10.34], [-0.48, 5.33, 10.45], [1.74, 5.74, 10.53], [7.92, 1.39, 10.52], [2.07, 3.52, 10.6], [0.83, 7.92, 10.68], [0.86, 0.79, 10.7], [4.46, 3.44, 10.75], [3.95, 8.74, 12.04], [7.54, 4.51, 12.13], [-2.35, 6.8, 12.14], [3.83, 1.87, 12.27], [4.64, 6.56, 12.36], [1.55, 2.19, 12.36], [-0.74, 2.5, 12.46], [2.35, 6.32, 12.59], [1.74, 8.61, 12.6], [5.33, 4.38, 12.68], [7.93, 0.96, 14.02], [2.24, 3.55, 14.09], [-0.86, 5.19, 14.1], [1.01, 0.88, 14.19], [-1.74, 7.38, 14.26], [4.45, 3.01, 14.26], [0.49, 7.81, 14.33], [5.18, 7.49, 14.41], [5.7, 1.11, 14.42], [1.35, 5.61, 14.5], [5.45, 4.3, 15.83], [1.35, 2.32, 15.91], [8.27, 2.14, 15.93], [2.6, 6.7, 16.06], [4.64, 0.0, 16.15], [-1.55, 4.38, 16.15], [3.58, 2.05, 16.25], [-2.08, 6.61, 16.38], [4.83, 6.43, 16.39], [0.74, 4.45, 16.47], [4.83, 3.14, 17.81], [0.49, 7.64, 17.88], [1.01, 1.26, 17.89], [5.7, 0.94, 17.98], [7.93, 1.37, 18.05], [1.74, 5.74, 18.05], [5.18, 7.87, 18.12], [7.04, 3.56, 18.2], [3.95, 5.2, 18.21], [-1.74, 7.79, 18.28], [0.85, 4.35, 19.6], [4.44, 0.14, 19.71], [3.85, 2.42, 19.75], [6.93, 6.24, 19.85], [1.55, 2.18, 19.92], [4.66, 6.55, 19.94], [2.37, 6.88, 20.02], [8.52, 1.93, 20.19], [-1.35, 4.22, 20.16], [-0.88, 8.73, 20.22], [1.8, 5.33, 21.59], [5.34, 7.92, 21.76], [5.34, 0.85, 21.73], [4.18, 5.2, 21.72], [4.42, 2.98, 21.94], [-1.72, 7.38, 21.86], [6.64, 3.47, 21.92], [2.12, 3.1, 21.95], [-0.46, 5.51, 21.98], [7.53, 1.23, 22.15], [-0.62, 8.78, 23.06], [4.51, 6.69, 23.47], [2.28, 6.57, 23.33], [-0.45, 2.48, 23.4], [-1.47, 4.35, 23.57], [1.5, 8.54, 23.6], [6.78, 6.54, 24.16], [3.87, 2.36, 24.19], [1.65, 1.89, 23.72], [6.9, 0.13, 24.2], [5.96, 4.18, 38.06], [5.72, 2.71, 38.25], [6.58, 2.11, 37.11], [8.09, 2.67, 37.1], [-0.38, 2.1, 35.76], [5.81, 2.65, 35.77], [6.57, 2.11, 34.52], [8.12, 2.65, 34.52], [5.8, 4.3, 33.25], [5.8, 2.65, 33.25], [6.57, 2.11, 31.99], [8.12, 2.65, 31.99], [-0.39, 2.11, 30.72], [5.8, 2.65, 30.72], [6.57, 2.11, 29.46], [8.12, 2.65, 29.46], [-0.38, 2.08, 28.22], [5.82, 2.65, 28.19], [6.58, 2.08, 26.86], [8.11, 2.66, 26.92], [-0.24, 2.0, 25.94], [5.8, 2.72, 25.68], [4.42, 8.56, 38.06], [4.18, 7.09, 38.25], [5.03, 6.48, 37.11], [6.55, 7.05, 37.1], [-1.93, 6.48, 35.76], [4.26, 7.02, 35.77], [5.02, 6.48, 34.52], [6.58, 7.03, 34.52], [4.25, 8.67, 33.25], [4.26, 7.03, 33.25], [5.02, 6.48, 31.99], [6.58, 7.03, 31.99], [-1.94, 6.48, 30.72], [4.26, 7.03, 30.72], [5.02, 6.48, 29.46], [6.58, 7.03, 29.46], [-1.94, 6.5, 28.17], [4.26, 7.01, 28.2], [5.04, 6.49, 26.89], [6.56, 7.05, 26.86], [-1.93, 6.44, 25.56], [4.17, 7.0, 25.74], [4.42, 1.99, 38.06], [4.18, 0.52, 38.25], [1.94, 8.67, 37.11], [6.55, 0.49, 37.1], [4.26, 8.67, 35.76], [4.26, 0.46, 35.77], [1.93, 8.67, 34.52], [6.58, 0.46, 34.52], [4.25, 2.11, 33.25], [4.26, 0.46, 33.25], [1.93, 8.67, 31.99], [6.58, 0.46, 31.99], [4.25, 8.67, 30.72], [4.26, 0.46, 30.72], [1.93, 8.67, 29.46], [6.58, 0.46, 29.46], [4.25, 8.66, 28.17], [4.26, 0.45, 28.21], [1.95, 8.68, 26.9], [6.56, 0.47, 26.87], [4.31, 8.66, 25.56], [4.19, 0.47, 25.74], [1.32, 4.18, 38.06], [1.08, 2.71, 38.25], [1.94, 2.11, 37.11], [3.45, 2.67, 37.1], [4.26, 2.1, 35.76], [1.17, 2.65, 35.77], [1.93, 2.11, 34.52], [3.48, 2.65, 34.52], [1.16, 4.3, 33.25], [1.16, 2.65, 33.25], [1.93, 2.11, 31.99], [3.48, 2.65, 31.99], [4.25, 2.11, 30.72], [1.16, 2.65, 30.72], [1.93, 2.11, 29.46], [3.48, 2.65, 29.46], [4.26, 2.1, 28.18], [1.18, 2.65, 28.22], [1.99, 2.11, 26.93], [3.49, 2.66, 26.89], [4.34, 2.11, 25.55], [1.1, 2.74, 25.79], [2.87, 6.37, 38.06], [2.63, 4.9, 38.25], [3.48, 4.3, 37.11], [5.0, 4.86, 37.1], [5.81, 4.29, 35.76], [2.71, 4.84, 35.77], [3.48, 4.3, 34.52], [5.03, 4.84, 34.52], [2.7, 6.48, 33.25], [2.71, 4.84, 33.25], [3.48, 4.3, 31.99], [5.03, 4.84, 31.99], [5.8, 4.3, 30.72], [2.71, 4.84, 30.72], [3.48, 4.3, 29.46], [5.03, 4.84, 29.46], [5.81, 4.28, 28.22], [2.72, 4.83, 28.21], [3.5, 4.25, 26.89], [5.02, 4.84, 26.9], [5.98, 4.14, 25.97], [2.63, 4.88, 25.74], [-0.22, 8.56, 38.06], [-0.46, 7.09, 38.25], [0.39, 6.48, 37.11], [1.91, 7.05, 37.1], [2.71, 6.48, 35.76], [-0.38, 7.02, 35.77], [0.38, 6.48, 34.52], [1.94, 7.03, 34.52], [-0.39, 8.67, 33.25], [-0.38, 7.03, 33.25], [0.38, 6.48, 31.99], [1.94, 7.03, 31.99], [2.7, 6.48, 30.72], [-0.38, 7.03, 30.72], [0.38, 6.48, 29.46], [1.94, 7.03, 29.46], [2.72, 6.47, 28.22], [-0.37, 7.02, 28.18], [0.37, 6.49, 26.87], [1.92, 7.04, 26.9], [2.84, 6.35, 25.94], [-0.42, 7.07, 25.67], [-0.22, 1.99, 38.06], [8.82, 0.52, 38.25], [-2.71, 8.67, 37.11], [1.91, 0.49, 37.1], [-0.38, 8.67, 35.76], [8.9, 0.46, 35.77], [-2.71, 8.67, 34.52], [1.94, 0.46, 34.52], [-0.39, 2.11, 33.25], [8.9, 0.46, 33.25], [-2.71, 8.67, 31.99], [1.94, 0.46, 31.99], [-0.39, 8.67, 30.72], [8.9, 0.46, 30.72], [-2.71, 8.67, 29.46], [1.94, 0.46, 29.46], [-0.38, 8.65, 28.23], [8.9, 0.46, 28.2], [-2.72, 8.67, 26.86], [1.94, 0.48, 26.89], [-0.22, 8.51, 25.93], [8.9, 0.56, 25.69], [-1.77, 6.37, 38.06], [7.27, 4.9, 38.25], [-1.16, 4.3, 37.11], [0.36, 4.86, 37.1], [1.17, 4.29, 35.76], [7.35, 4.84, 35.77], [-1.16, 4.3, 34.52], [0.39, 4.84, 34.52], [-1.94, 6.48, 33.25], [7.35, 4.84, 33.25], [-1.16, 4.3, 31.99], [0.39, 4.84, 31.99], [1.16, 4.3, 30.72], [7.35, 4.84, 30.72], [-1.16, 4.3, 29.46], [0.39, 4.84, 29.46], [1.18, 4.29, 28.25], [7.35, 4.83, 28.21], [-1.16, 4.29, 26.93], [0.36, 4.86, 26.9], [1.33, 4.22, 25.98], [7.3, 4.82, 25.77]], "largest_force_eV_per_A": 0.538}, "notes_on_the_results": {"warnings": ["Relaxation hadn't settled in the joined cell (0.54 eV/Å)."]}, "run_times": ["structure search with the learned potential PET-MAD and D3 (276 atoms): 1,205 s on 16 vCPUs (AMD EPYC).", "r²SCAN+rVV10 potentials and edges of a bulk crystal in our DFT code (40 atoms): 15 s on 16 vCPUs (AMD EPYC).", "HSE06 band edges of a bulk crystal in our DFT code (40 atoms): 206 s on 60 vCPUs (AMD EPYC).", "r²SCAN+rVV10 potentials and edges of a bulk crystal in our DFT code (2 atoms): 5 s on 16 vCPUs (AMD EPYC).", "HSE06 band edges of a bulk crystal in our DFT code (2 atoms): 6 s on 16 vCPUs (AMD EPYC).", "r²SCAN+rVV10 relaxation of a slab in our DFT code, 8 runs (100 to 276 atoms): 282 to 4,354 s each on 16 vCPUs (AMD EPYC, Intel Xeon).", "r²SCAN+rVV10 single point of a slab in our DFT code, 4 runs (100 to 276 atoms): 213 to 3,683 s each on 16 vCPUs (AMD EPYC, Intel Xeon).", "r²SCAN+rVV10 relaxation of a slab in our DFT code (176 atoms): 254 s on 16 vCPUs (Intel Xeon).", "r²SCAN+rVV10 single point of a slab in our DFT code (176 atoms): 80 s on 16 vCPUs (Intel Xeon)."]}